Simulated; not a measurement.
{"property": "energy of slip along a plane", "host": "HfB2", "host_structure": "AlB2-type", "slip": "slip by 1/3[1 1 -2 -3] on (0 1 -1 1)", "series": ["The slip by 1/3[1 1 -2 -3] on (0 1 -1 1) in AlB2-type crystals", "Slip in AlB2-type HfB2"], "definition": "It's the generalised stacking-fault energy: the excess over the perfect crystal, for each unit of area, as the crystal above a plane slips on that below. Its highest value is the unstable fault energy, and isn't a dislocation's Peierls barrier. On the straight path the atoms and the cell relax only along the normal. On the free path they also relax sideways, at right angles to the vector. No atom relaxes along the vector, and the plane keeps its smallest cell, so a lower route may exist. This slip was chosen for its wide gap and short vector, and needn't be one that the crystal uses. Where the plane has unlike gaps between its layers of atoms, the curve is for one of them, which the structure shows.", "method": "r²SCAN, with plane waves and PAW, in a leaning periodic cell of 30 atoms with no vacuum, and one slip plane in its 21 Å. The learned potential PET-MAD mapped 187 shifts, up to 1.6 Å to either side of the straight path, in each of 2 gaps between atomic planes, and chose the gap. Its lowest route gave the free path's starts. The plane waves faded out smoothly about a cutoff of 330 eV, with Gaussian smearing of 0.2 eV, and energies are taken to zero width. It was relaxed on 11×7×2 (generalised) k-points, and its energy is on 18×12×2 (generalised). The DFT code's search for lower electronic states ran on each final structure, and included magnetic ones. PBEsol, RPBE and LDA repeated the highest points as single points on r²SCAN's structures, at 300, 300 and 300 eV. The structures were scaled by 0.995 for PBEsol, 1.008 for RPBE and 0.988 for LDA, which brings the pure host to that functional's own volume. There is no spin–orbit coupling, and no vibration or temperature. Neighbours are listed out to 2.21 Å, or to 1.22 times the nearest one's distance if that is more.", "known_errors": "The energy of slip hasn't been checked against measurements. Cells half as long again moved six curves' tops by 0.3% on average. A search on a wider grid, with about four times the points, found no lower unbroken path for any of 20 curves drawn at random.", "geometry_r2SCAN": {"vector_in_the_printed_cells_ang": [-1.568, -4.414, 0.0], "its_length_ang": 4.685, "gap_between_the_atomic_planes_ang": 1.427}, "straight_path": {"highest_energy_mJ_per_m2": {"r2SCAN": 4393, "PBEsol": 4459, "RPBE": 4040, "LDA": 4650}, "agreement": "The methods agree on the sign. They span 610, or 14% of their mean size.", "its_share_of_the_vector": 0.5, "steepest_slope_r2SCAN_GPa": 45.18, "curve_r2SCAN": {"share_of_the_vector": [0.062, 0.125, 0.188, 0.25, 0.312, 0.375, 0.438, 0.5, 0.562, 0.625, 0.688, 0.75, 0.812, 0.875, 0.938], "energy_mJ_per_m2": [449, 1470, 2494, 3370, 3950, 4239, 4363, 4393, 4355, 4308, 4227, 3852, 2874, 1579, 457], "restoring_stress_GPa": [28.52, 37.13, 32.32, 26.08, 13.66, 6.1, 2.5, -0.21, -1.54, -1.71, -5.69, -23.16, -41.27, -43.97, -29.51], "expansion_along_the_normal_ang": [0.02, 0.09, 0.19, 0.3, 0.41, 0.52, 0.6, 0.59, 0.52, 0.46, 0.38, 0.32, 0.23, 0.12, 0.04], "shortest_distance_across_the_plane_ang": ["B–B 2.02", "B–B 2.35", "Hf–B 2.43", "Hf–B 2.50", "B–Hf 2.58", "B–Hf 2.69", "B–B 2.62", "B–B 2.37", "B–B 2.09", "B–B 1.93", "B–B 1.84", "B–B 1.78", "B–B 1.74", "B–B 1.70", "B–B 1.72"]}, "at_the_highest_point_r2SCAN": {"on_the_coarser_mesh_mJ_per_m2": 4408, "nearest_inequivalent_atoms": [{"element": "B", "height_ang": -3.85, "neighbours_ang": "2 B at 1.813, 1 B at 1.819", "bader_charge_e": -0.88}, {"element": "Hf", "height_ang": -3.51, "neighbours_ang": "6 B at 2.509, 3 B at 2.514, 3 B at 2.538", "bader_charge_e": 1.7}, {"element": "B", "height_ang": -3.13, "neighbours_ang": "2 B at 1.813, 1 B at 1.826", "bader_charge_e": -0.88}, {"element": "B", "height_ang": -1.68, "neighbours_ang": "2 B at 1.808, 1 B at 1.826", "bader_charge_e": -0.71}, {"element": "Hf", "height_ang": -1.39, "neighbours_ang": "1 B at 2.469, 2 B at 2.478, 3 B at 2.503, 3 B at 2.520, 1 B at 2.861, 1 Hf at 2.947", "bader_charge_e": 1.62}, {"element": "B", "height_ang": -0.98, "neighbours_ang": "2 B at 1.808", "bader_charge_e": -0.83}], "cell_ang": [[3.136, 0.0, 0.0], [1.568, 4.414, 0.0], [-0.784, -1.261, 21.999]], "atoms_ang": ["B 1.568 0.815 0.713", "Hf 3.136 2.743 1.068", "B 3.136 0.258 1.426", "B 1.568 3.558 2.855", "Hf 1.568 1.072 3.211", "B 3.136 3.001 3.567", "B 3.136 1.887 4.996", "Hf 1.568 3.815 5.353", "B 1.568 1.330 5.709", "B 1.568 0.216 7.147", "Hf 3.136 2.144 7.491", "B 0.000 -0.341 7.865", "B 1.568 2.959 9.312", "Hf 1.568 0.473 9.602", "B 3.136 2.402 10.019", "B 3.920 3.495 11.976", "Hf 0.784 1.009 12.392", "B 2.352 2.938 12.682", "B 2.352 1.824 14.129", "Hf 2.352 -0.662 14.503", "B 0.784 1.267 14.847", "B 0.784 0.153 16.285", "Hf 2.352 2.081 16.641", "B 2.352 -0.404 16.998", "B 0.784 2.896 18.427", "Hf 0.784 0.410 18.784", "B 2.352 2.339 19.139", "B 2.352 1.225 20.568", "Hf 3.920 3.153 20.926", "B 0.784 0.668 21.281"]}}, "free_path": "It leapt 1.2 Å sideways between two points, past a ridge that wasn't calculated, so it gives no barrier.", "perfect_crystal_r2SCAN": {"space_group": "P6/mmm (191)", "unstrained_cell_to_which_the_indices_refer": {"a_ang": 3.136, "b_ang": 3.136, "c_ang": 3.48, "alpha": 90.0, "beta": 90.0, "gamma": 120.0}, "bulk_modulus_at_fixed_shape_and_sites_GPa": 258, "atoms": [{"element": "B", "neighbours_ang": "3 B at 1.811", "bader_charge_e": -0.85}, {"element": "Hf", "neighbours_ang": "12 B at 2.511", "bader_charge_e": 1.7}]}, "run_times": ["r²SCAN relaxation of the perfect crystal, in the DFT code (3 atoms): 18 s on 8 vCPUs (AMD EPYC).", "a search of paths of slip on the learned potential PET-MAD (18 atoms): 74 s on 16 vCPUs (AMD EPYC).", "r²SCAN single points of the perfect crystal, in the DFT code (30 atoms): 247 s on 8 vCPUs (AMD EPYC 9755).", "r²SCAN relaxations and single points along a slip, in the DFT code, 32 runs (30 atoms): 175 to 1,130 s each on 16 vCPUs (AMD EPYC, AMD EPYC 9755, Intel Xeon).", "PBEsol search for the perfect crystal's volume, in the DFT code (3 atoms): 5 s on 8 vCPUs (AMD EPYC).", "PBEsol single points on r²SCAN's structures, in the DFT code (30 atoms): 411 s on 16 vCPUs (Intel Xeon).", "RPBE search for the perfect crystal's volume, in the DFT code (3 atoms): 5 s on 8 vCPUs (AMD EPYC).", "RPBE single points on r²SCAN's structures, in the DFT code (30 atoms): 499 s on 16 vCPUs (Intel Xeon).", "LDA search for the perfect crystal's volume, in the DFT code (3 atoms): 5 s on 8 vCPUs (AMD EPYC).", "LDA single points on r²SCAN's structures, in the DFT code (30 atoms): 617 s on 16 vCPUs (Intel Xeon)."]}